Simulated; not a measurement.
{"formula": "NbIr3In2", "space_group": "P4/mmm", "property": "orbital make-up of the electronic states", "method": {"name": "r²SCAN, with Löwdin's projections of the states", "program": "our DFT code", "known_error": "In our tests on 61 crystals, our DFT code and VASP agreed within 0.05 eV on a centre and 1 point on a share nine times in ten, but another choice of orbitals often changes a share by 10 to 60% of itself, and typically moves a centre by 0.1 eV, or by 0.3 for an early metal's d and 0.7 for a metal's p."}, "notes": ["Our DFT code projects the states on free atoms' orbitals, made orthogonal by Löwdin's method, and our own script averages over energy, so counts and shares are approximate.", "A shell's centre is the mean energy of the middle 80% of its filled states, over all its element's atoms, and its marks are the means around their 10% and 90% points. Its count includes its share of the bonds, so a formally empty shell has one too.", "Energies are from the Fermi level, and states are counted down to −12 eV, or −17 for Nb 4d, In 5s and In 5p. A shell may have gaps between its marks, so its centre is a mean and needn't be a level. Weight in a distant band can pull a mark far out, and the centre too.", "Densities of states are of both spins, and are converged to about 5%, except beside narrow peaks and in dips. Those at the Fermi level are averaged over about 0.1 eV, so beside a steep edge they take in its tail.", "The rest of the states lies in shells that aren't named, such as most elements' outer s, or in no orbital, as between the atoms. Most metals' empty p shells aren't projected on, so their neighbours' counts and shares take in part of that weight.", "These states are calculated without spin–orbit coupling, which would split In 5p and Ir 5d."], "structure": {"cell": {"a": 2.986, "c": 11.094}, "sites": [["Nb", "1a", 0, 0, 0], ["Ir", "1d", 0.5, 0.5, 0.5], ["Ir", "2h", 0.5, 0.5, 0.1613], ["In", "2g", 0, 0, 0.3351]], "relaxed_in": "r²SCAN", "starting_structure": "a guess, made by putting other elements into a known structure and scaling its cell"}, "values": {"filled_shells": {"Nb 4d": {"electrons_per_atom": 4.0, "centre_eV": -3.07, "lower_mark_eV": -5.3, "upper_mark_eV": -0.3}, "Ir 5d": {"electrons_per_atom": 8.1, "centre_eV": -2.88, "lower_mark_eV": -5.1, "upper_mark_eV": -1.1}, "In 5s": {"electrons_per_atom": 1.0, "centre_eV": -7.19, "lower_mark_eV": -10.1, "upper_mark_eV": -3.3}, "In 5p": {"electrons_per_atom": 2.2, "centre_eV": -4.64, "lower_mark_eV": -8.6, "upper_mark_eV": -1.3}}, "states_at_the_fermi_level_per_eV_per_atom": 0.51, "mean_states_per_eV_per_atom_in_ranges_from_the_fermi_level": {"−1.5 to 0 eV": 0.73, "−0.3 to 0 eV": 0.53, "0 to 0.3 eV": 0.5, "0 to 1.5 eV": 0.47}, "shares_at_the_fermi_level_percent": {"Ir 5d": 41, "Nb 4d": 40, "In 5p": 9, "In 5s": 2, "the rest": 8}, "states_at_the_fermi_level_per_eV_per_atom_of_its_element": {"Nb 4d": 1.21, "Ir 5d": 0.42, "In 5s": 0.033, "In 5p": 0.13}}, "ground_state": {"method": "r²SCAN", "program": "our DFT code", "energy_above_hull_meV_per_atom": 166, "magnetic_order": "none"}, "notes_on_the_results": {"notes": ["Within 1.5 eV of the Fermi level the density of states, per eV and atom and averaged over about 0.1 eV, is highest (1.31) at −1.45 eV. Within 1.5 eV of the Fermi level it is lowest (0.36) at +0.65 eV."]}, "run_times": {"this_property": ["Our DFT code, r²SCAN single point with density of states (6 atoms, 576 k-points, 2,904-point k-mesh for the density of states): 33 s on 4 vCPUs (AMD EPYC)."]}}